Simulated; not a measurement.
{"formula": "BiAu3O6", "space_group": "C2/m", "property": "infrared spectrum", "method": {"name": "r²SCAN, from the harmonic vibrations at Γ and the Born charges", "program": "dft", "known_error": "In our tests of r²SCAN on 200 measured infrared and Raman lines of 41 crystals, half of the frequencies were within 1.6% and nine in ten within 7%, soft ones worst, but no intensity was compared with a measurement."}, "notes": ["By symmetry, the optical modes are 5Ag + 4Bg, seen in Raman spectra alone; and 8Au + 10Bu, seen in infrared spectra alone.", "Only a few kinds of bond are examined in naming a mode's motion, so it may also stretch others.", "The lines are at their harmonic, transverse frequencies. Stability away from Γ wasn't calculated. Intensities are areas, averaged over directions and for a mole of the formula as it's written. A relative one has the largest as 100, and is null where symmetry forbids the line. Brackets give the direction of the field that is absorbed. Only the main shares of the kinetic energy are given.", "The values leave out spin–orbit coupling."], "caution": "The crystal's structure or ground state is in some doubt; see the notes after the results.", "structure": {"cell": {"a": 10.255, "b": 6.961, "c": 4.102, "beta": 94.91}, "sites": [["Bi", "2a", 0, 0, 0], ["Au", "2b", 0, 0.5, 0], ["Au", "4f", 0.25, 0.25, 0.5], ["O", "4i", 0.1521, 0, 0.555], ["O", "8j", 0.1233, 0.286, 0.1115]], "relaxed_in": "r²SCAN", "starting_structure": "a guess, made by putting other elements into another crystal's structure, and relaxing or resizing it with learned potentials"}, "values": {"infrared_active_lines": 18, "strongest_line_cm-1": 656, "its_intensity_km_per_mol": 1736, "total_intensity_km_per_mol": 4829, "highest_polar_longitudinal_frequency_cm-1": 703, "lines": [{"frequency_cm-1": 46, "symmetry": "Bu (⊥ b)", "relative_intensity": 6, "raman_active": false, "kinetic_energy": "Bi 76%, Au 21%"}, {"frequency_cm-1": 84, "symmetry": "Bu (⊥ b)", "relative_intensity": 7, "raman_active": false, "kinetic_energy": "Bi 60%, Au 37%"}, {"frequency_cm-1": 91, "symmetry": "Au (∥ b)", "relative_intensity": 6, "raman_active": false, "kinetic_energy": "Au 58%, Bi 41%"}, {"frequency_cm-1": 101, "symmetry": "Bu (⊥ b)", "relative_intensity": 0, "raman_active": false, "kinetic_energy": "Au 95%"}, {"frequency_cm-1": 107, "symmetry": "Au (∥ b)", "relative_intensity": 3, "raman_active": false, "kinetic_energy": "Au 71%, Bi 17%"}, {"frequency_cm-1": 149, "symmetry": "Au (∥ b)", "relative_intensity": 0, "raman_active": false, "kinetic_energy": "Au 93%"}, {"frequency_cm-1": 171, "symmetry": "Bu (⊥ b)", "relative_intensity": 0, "raman_active": false, "kinetic_energy": "Au 61%, O 32%"}, {"frequency_cm-1": 182, "symmetry": "Bu (⊥ b)", "relative_intensity": 2, "raman_active": false, "kinetic_energy": "Au 76%, O 17%"}, {"frequency_cm-1": 187, "symmetry": "Au (∥ b)", "relative_intensity": 0, "raman_active": false, "kinetic_energy": "Au 66%, O 17%, Bi 17%"}, {"frequency_cm-1": 194, "symmetry": "Ag", "relative_intensity": null, "raman_active": true, "kinetic_energy": "O 100%"}, {"frequency_cm-1": 198, "symmetry": "Bg", "relative_intensity": null, "raman_active": true, "kinetic_energy": "O 100%"}, {"frequency_cm-1": 250, "symmetry": "Bu (⊥ b)", "relative_intensity": 3, "raman_active": false, "kinetic_energy": "O 56%, Au 43%"}, {"frequency_cm-1": 252, "symmetry": "Au (∥ b)", "relative_intensity": 9, "raman_active": false, "kinetic_energy": "O 81%, Au 18%"}, {"frequency_cm-1": 286, "symmetry": "Ag", "relative_intensity": null, "raman_active": true, "kinetic_energy": "O 100%"}, {"frequency_cm-1": 310, "symmetry": "Bu (⊥ b)", "relative_intensity": 14, "raman_active": false, "kinetic_energy": "O 90%"}, {"frequency_cm-1": 430, "symmetry": "Ag", "relative_intensity": null, "raman_active": true, "kinetic_energy": "O 100%"}, {"frequency_cm-1": 438, "symmetry": "Bg", "relative_intensity": null, "raman_active": true, "kinetic_energy": "O 100%"}, {"frequency_cm-1": 483, "symmetry": "Bu (⊥ b)", "relative_intensity": 25, "raman_active": false, "kinetic_energy": "O 90%", "motion": "stretches Au–O"}, {"frequency_cm-1": 508, "symmetry": "Ag", "relative_intensity": null, "raman_active": true, "kinetic_energy": "O 100%"}, {"frequency_cm-1": 521, "symmetry": "Bu (⊥ b)", "relative_intensity": 4, "raman_active": false, "kinetic_energy": "O 93%"}, {"frequency_cm-1": 543, "symmetry": "Au (∥ b)", "relative_intensity": 14, "raman_active": false, "kinetic_energy": "O 88%"}, {"frequency_cm-1": 566, "symmetry": "Bg", "relative_intensity": null, "raman_active": true, "kinetic_energy": "O 100%", "motion": "stretches Au–O"}, {"frequency_cm-1": 569, "symmetry": "Au (∥ b)", "relative_intensity": 60, "raman_active": false, "kinetic_energy": "O 92%", "motion": "stretches Au–O"}, {"frequency_cm-1": 656, "symmetry": "Bu (⊥ b)", "relative_intensity": 100, "raman_active": false, "kinetic_energy": "O 91%", "motion": "stretches Au–O"}, {"frequency_cm-1": 669, "symmetry": "Au (∥ b)", "relative_intensity": 23, "raman_active": false, "kinetic_energy": "O 93%", "motion": "stretches Au–O"}, {"frequency_cm-1": 673, "symmetry": "Bg", "relative_intensity": null, "raman_active": true, "kinetic_energy": "O 100%", "motion": "stretches Au–O"}, {"frequency_cm-1": 693, "symmetry": "Ag", "relative_intensity": null, "raman_active": true, "kinetic_energy": "O 100%", "motion": "stretches Au–O"}]}, "ground_state": {"method": "r²SCAN", "program": "dft", "energy_above_hull_meV_per_atom": 0, "magnetic_order": "none"}, "notes_on_the_results": {"notes": ["The Born charges, as means over directions and each element's atoms, are 4.89 for Bi, 1.91 for Au and −1.77 for O. A line's dipole needn't follow from the mean Born charges, since their principal values run from −0.22 to 3.80 for Au and from −2.86 to −0.57 for O.", "The remaining notes are on the crystal's structure and ground state.", "The crystal's relaxation began in space group P-1 with 10 atoms in the primitive cell, and ended within 0.03 Å of the higher symmetry of space group C2/m.", "In r²SCAN, a gap as narrow as this crystal's is often half the real one, or less."]}, "run_times": {"this_property": ["r²SCAN DFPT Γ-point phonons, permittivity and Born charges with their ground state (10 atoms, 160 k-points, 192-point k-mesh for the field's response in a reduced basis, 480-point k-mesh for the sum of the electric susceptibility): 13 min on 16 vCPUs (AMD EPYC)."]}}